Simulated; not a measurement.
{"series": "Ar at the grain boundaries of Mo (bcc)", "what_changes": "the boundary", "about": "These values are gathered from the members' own records, and the series may have further members that aren't given here. A pair of members is compared in the methods that have both. The methods disagree on it if two put it in opposite orders, each by more than any stated margin, and it's otherwise too close to tell if one is within that margin. Signs are counted likewise. A percentage is null where the mean size is within the margin. Agreement between methods doesn't show that they're right.", "quantities": [{"quantity": "segregation energy, in eV: the guest's lowest form at the boundary less its lowest in the bulk, so negative where it's bound", "methods_and_checks": ["r²SCAN relaxations, from a learned potential's search, with the other methods as single points on those structures, scaled to their own lattices. They're at 0 K, with one guest in a small periodic cell. In our tests on 14 cases in metals, twice the area moved the lowest segregation energy by 0.04 eV on average (6% of the mean size, and at most 0.20 eV), and the change in the work of separation by 0.05 eV on average (5% of the mean size, and at most 0.39 eV). Harder searches on other potentials found a form over 0.05 eV lower, in the bulk or at the boundary, in none of 40 random cases, and on the faces in 1 of 40. This sort missed its lab check, of segregation energies in metals. Differences between guests' enthalpies in one metal were off by 0.43 eV, or 139% of their measured size. The median of three of our higher-energy boundaries stood for a polycrystal. Ours is the lowest site's energy at 0 K, while a measurement is made hot, and averages over many sites."], "members": [{"member": "Σ3 (112)[1-10] symmetric tilt boundary", "r²SCAN": -0.75, "PBEsol": -0.54, "RPBE": -0.59}, {"member": "Σ3 (110) twist boundary", "r²SCAN": -0.66, "PBEsol": -0.48, "RPBE": -0.5}, {"member": "Σ5 (310)[001] symmetric tilt boundary", "r²SCAN": -1.83, "PBEsol": -1.5, "RPBE": -1.6}, {"member": "Σ13 (431)[-111] symmetric tilt boundary", "r²SCAN": -1.92, "PBEsol": -1.54, "RPBE": -1.69}, {"member": "Σ11 (332)[1-10] symmetric tilt boundary", "r²SCAN": -1.92, "PBEsol": -1.51, "RPBE": -1.67}, {"member": "Σ13 (510)[001] symmetric tilt boundary", "r²SCAN": -2.5, "PBEsol": -2.06, "RPBE": -2.1}, {"member": "Σ7 (321)[-111] symmetric tilt boundary", "r²SCAN": -2.19, "PBEsol": -1.76, "RPBE": -2.01}, {"member": "Σ3 (111)[1-10] symmetric tilt boundary", "r²SCAN": -1.91, "PBEsol": -1.61, "RPBE": -1.64}, {"member": "Σ17 (530)[001] symmetric tilt boundary", "r²SCAN": -2.09, "PBEsol": -1.64, "RPBE": -1.83}, {"member": "Σ9 (114)[1-10] symmetric tilt boundary", "r²SCAN": -2.71, "PBEsol": -2.23, "RPBE": -2.44}, {"member": "Σ19 (116)[1-10] symmetric tilt boundary", "r²SCAN": -2.91, "PBEsol": -2.44, "RPBE": -2.65}, {"member": "Σ5 (210)[001] symmetric tilt boundary", "r²SCAN": -2.25, "PBEsol": -1.79, "RPBE": -1.88}, {"member": "Σ9 (221)[1-10] symmetric tilt boundary", "r²SCAN": -2.85, "PBEsol": -2.26, "RPBE": -2.58}, {"member": "Σ5 (001) twist boundary", "r²SCAN": -1.91, "PBEsol": -1.51, "RPBE": -1.62}], "agreement": {"margin": 0.05, "all methods": {"on_each_member's_sign": {"agree": 14, "disagree": 0}, "on_each_pair's_order": {"agree": 77, "disagree": 1, "too_close_to_tell": 13}}, "PBEsol against r²SCAN": {"on_each_member's_sign": {"agree": 14, "disagree": 0}, "on_each_pair's_order": {"agree": 79, "disagree": 0, "too_close_to_tell": 12}, "mean_difference": 0.395, "mean_absolute_difference_as_percent_of_the_mean_size": 19.5, "mean_absolute_difference_in_changes_between_members_as_percent_of_their_mean_size": 16.7}, "RPBE against r²SCAN": {"on_each_member's_sign": {"agree": 14, "disagree": 0}, "on_each_pair's_order": {"agree": 81, "disagree": 1, "too_close_to_tell": 9}, "mean_difference": 0.257, "mean_absolute_difference_as_percent_of_the_mean_size": 12.7, "mean_absolute_difference_in_changes_between_members_as_percent_of_their_mean_size": 10.4}}}, {"quantity": "change in the ideal work of separation, in eV for each guest, when the boundary is parted into two free faces, with the guest in its lowest form on or just under either face", "methods_and_checks": ["r²SCAN relaxations, from a learned potential's search, with the other methods as single points on those structures, scaled to their own lattices. They're at 0 K, with one guest in a small periodic cell. In our tests on 14 cases in metals, twice the area moved the lowest segregation energy by 0.04 eV on average (6% of the mean size, and at most 0.20 eV), and the change in the work of separation by 0.05 eV on average (5% of the mean size, and at most 0.39 eV). Harder searches on other potentials found a form over 0.05 eV lower, in the bulk or at the boundary, in none of 40 random cases, and on the faces in 1 of 40. This sort passed its lab check, of the sign of a guest's effect on cohesion in metals. Most of those measurements are loose, and the size of the change is unchecked."], "members": [{"member": "Σ3 (112)[1-10] symmetric tilt boundary", "r²SCAN": -7.83, "PBEsol": -7.33, "RPBE": -7.82}, {"member": "Σ3 (110) twist boundary", "r²SCAN": -7.9, "PBEsol": -7.38, "RPBE": -7.93}, {"member": "Σ5 (310)[001] symmetric tilt boundary", "r²SCAN": -6.79, "PBEsol": -6.42, "RPBE": -6.77}, {"member": "Σ13 (431)[-111] symmetric tilt boundary", "r²SCAN": -6.66, "PBEsol": -6.34, "RPBE": -6.7}, {"member": "Σ11 (332)[1-10] symmetric tilt boundary", "r²SCAN": -6.49, "PBEsol": -6.2, "RPBE": -6.62}, {"member": "Σ13 (510)[001] symmetric tilt boundary", "r²SCAN": -6.11, "PBEsol": -5.84, "RPBE": -6.27}, {"member": "Σ7 (321)[-111] symmetric tilt boundary", "r²SCAN": -6.39, "PBEsol": -6.11, "RPBE": -6.4}, {"member": "Σ3 (111)[1-10] symmetric tilt boundary", "r²SCAN": -6.67, "PBEsol": -6.27, "RPBE": -6.77}, {"member": "Σ17 (530)[001] symmetric tilt boundary", "r²SCAN": -6.56, "PBEsol": -6.3, "RPBE": -6.55}, {"member": "Σ9 (114)[1-10] symmetric tilt boundary", "r²SCAN": -5.92, "PBEsol": -5.7, "RPBE": -5.94}, {"member": "Σ19 (116)[1-10] symmetric tilt boundary", "r²SCAN": -5.69, "PBEsol": -5.45, "RPBE": -5.72}, {"member": "Σ5 (210)[001] symmetric tilt boundary", "r²SCAN": -6.51, "PBEsol": -6.27, "RPBE": -6.62}, {"member": "Σ9 (221)[1-10] symmetric tilt boundary", "r²SCAN": -5.74, "PBEsol": -5.62, "RPBE": -5.81}, {"member": "Σ5 (001) twist boundary", "note": "The host's moves on the faces count from a stored cell, which moves by up to 0.5 Å with no guest.", "r²SCAN": -6.89, "PBEsol": -6.65, "RPBE": -6.95}], "agreement": {"margin": 0.05, "all methods": {"on_each_member's_sign": {"agree": 14, "disagree": 0}, "on_each_pair's_order": {"agree": 81, "disagree": 2, "too_close_to_tell": 8}}, "PBEsol against r²SCAN": {"on_each_member's_sign": {"agree": 14, "disagree": 0}, "on_each_pair's_order": {"agree": 83, "disagree": 0, "too_close_to_tell": 8}, "mean_difference": 0.305, "mean_absolute_difference_as_percent_of_the_mean_size": 4.6, "mean_absolute_difference_in_changes_between_members_as_percent_of_their_mean_size": 16.6}, "RPBE against r²SCAN": {"on_each_member's_sign": {"agree": 14, "disagree": 0}, "on_each_pair's_order": {"agree": 85, "disagree": 1, "too_close_to_tell": 5}, "mean_difference": -0.0514, "mean_absolute_difference_as_percent_of_the_mean_size": 0.9, "mean_absolute_difference_in_changes_between_members_as_percent_of_their_mean_size": 8.8}}}]}